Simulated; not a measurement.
{"series": "OH replaced by X (15.3 per nm², or 3 for each (1×1) cell of the unreconstructed face), on hydroxylated α-Al₂O₃(0001), with 15.3 bridging OH per nm²", "what_changes": "the halogen X", "about": "These values are gathered from the members' own records, and the series may have further members that aren't given here. A pair of members is compared in the methods that have both. The methods disagree on it if two put it in opposite orders, each by more than any stated margin, and it's otherwise too close to tell if one is within that margin. Signs are counted likewise. A percentage is null where the mean size is within the margin. Agreement between methods doesn't show that they're right.", "quantities": [{"quantity": "the mean energy of OH(surface) + HX(g) → X(surface) + H₂O(g), in eV", "methods_and_checks": ["r²SCAN+rVV10, on the lowest structures that a search on learned potentials and DFT's relaxations found. A mean or a change counts from the starting surface. RPBE, rev-vdW-DF2 and HSE06 are single points on the r²SCAN+rVV10 structures and lattice, and of those only rev-vdW-DF2 has dispersion. The cell keeps the untreated lattice, so a modified layer can be strained. Energies have no zero-point, thermal or spin–orbit terms, and none is a barrier. These values haven't been checked against measurements."], "members": [{"member": "F", "note": "The added atoms lie on the surface, and break none of its back bonds.", "r²SCAN+rVV10": -0.47, "RPBE": -0.57, "rev-vdW-DF2": -0.43, "HSE06": -0.49}, {"member": "Cl", "note": "Back bonds broken in the cell, besides those of the atoms that were exchanged: 11. Added atoms that lie beneath a neighbour: 4. Atoms other than H, N, O, S and halogens that lie over 1.2 Å from the starting places that they best match: 4 Al (up to 7.8 Å; 4 lifted by over 1.5 Å, and at most 5.5). New bonds among the surface's own atoms: 1 Al–O. New bonds to the starting surface's terminal groups aren't counted, though those can take part.", "r²SCAN+rVV10": 0.61, "RPBE": 0.28, "rev-vdW-DF2": 0.52, "HSE06": 0.49}], "agreement": {"margin": 0.03, "all methods": {"on_each_member's_sign": {"agree": 2, "disagree": 0}, "on_each_pair's_order": {"agree": 1, "disagree": 0}}, "RPBE against r²SCAN+rVV10": {"on_each_member's_sign": {"agree": 2, "disagree": 0}, "on_each_pair's_order": {"agree": 1, "disagree": 0}, "mean_difference": -0.215, "mean_absolute_difference_as_percent_of_the_mean_size": 39.8, "mean_absolute_difference_in_changes_between_members_as_percent_of_their_mean_size": 21.3}, "rev-vdW-DF2 against r²SCAN+rVV10": {"on_each_member's_sign": {"agree": 2, "disagree": 0}, "on_each_pair's_order": {"agree": 1, "disagree": 0}, "mean_difference": -0.025, "mean_absolute_difference_as_percent_of_the_mean_size": 12.0, "mean_absolute_difference_in_changes_between_members_as_percent_of_their_mean_size": 12.0}, "HSE06 against r²SCAN+rVV10": {"on_each_member's_sign": {"agree": 2, "disagree": 0}, "on_each_pair's_order": {"agree": 1, "disagree": 0}, "mean_difference": -0.07, "mean_absolute_difference_as_percent_of_the_mean_size": 13.0, "mean_absolute_difference_in_changes_between_members_as_percent_of_their_mean_size": 9.3}}}, {"quantity": "the rise of the vacuum level over the slab's inside, in eV", "methods_and_checks": [{"for": ["F"], "about": "r²SCAN+rVV10, on the lowest structures that a search on learned potentials and DFT's relaxations found. A mean or a change counts from the starting surface. RPBE, rev-vdW-DF2 and HSE06 are single points on the r²SCAN+rVV10 structures and lattice, and of those only rev-vdW-DF2 has dispersion. The cell keeps the untreated lattice, so a modified layer can be strained. Energies have no zero-point, thermal or spin–orbit terms, and none is a barrier. These values haven't been checked against measurements."}, {"for": ["Cl"], "about": "r²SCAN+rVV10, on the lowest structures that a search on learned potentials and DFT's relaxations found. A mean or a change counts from the starting surface. RPBE, rev-vdW-DF2 and HSE06 are single points on the r²SCAN+rVV10 structures and lattice, and of those only rev-vdW-DF2 has dispersion. The cell keeps the untreated lattice, so a modified layer can be strained. Energies have no zero-point, thermal or spin–orbit terms, and none is a barrier. These values haven't been checked against measurements. A rebuilt layer's shift of levels depends on the structure that its search ended in, which all the methods share. In 76 such layers a second search moved it by a mean 22% (0.24 eV) in r²SCAN+rVV10, and by up to 2 eV, with a change of sign. It moved 78 plain overlayers' shifts by a mean 4%, and seven of those by 0.05 to 0.5 eV."}], "members": [{"member": "F", "r²SCAN+rVV10": 3.44, "RPBE": 3.31, "rev-vdW-DF2": 3.32, "HSE06": 3.57}, {"member": "Cl", "r²SCAN+rVV10": 2.56, "RPBE": 2.47, "rev-vdW-DF2": 2.44, "HSE06": 2.61}], "agreement": {"margin": 0.03, "all methods": {"on_each_member's_sign": {"agree": 2, "disagree": 0}, "on_each_pair's_order": {"agree": 1, "disagree": 0}}, "RPBE against r²SCAN+rVV10": {"on_each_member's_sign": {"agree": 2, "disagree": 0}, "on_each_pair's_order": {"agree": 1, "disagree": 0}, "mean_difference": -0.11, "mean_absolute_difference_as_percent_of_the_mean_size": 3.7, "mean_absolute_difference_in_changes_between_members_as_percent_of_their_mean_size": 4.5}, "rev-vdW-DF2 against r²SCAN+rVV10": {"on_each_member's_sign": {"agree": 2, "disagree": 0}, "on_each_pair's_order": {"agree": 1, "disagree": 0}, "mean_difference": -0.12, "mean_absolute_difference_as_percent_of_the_mean_size": 4.0, "mean_absolute_difference_in_changes_between_members_as_percent_of_their_mean_size": 0.0}, "HSE06 against r²SCAN+rVV10": {"on_each_member's_sign": {"agree": 2, "disagree": 0}, "on_each_pair's_order": {"agree": 1, "disagree": 0}, "mean_difference": 0.09, "mean_absolute_difference_as_percent_of_the_mean_size": 3.0, "mean_absolute_difference_in_changes_between_members_as_percent_of_their_mean_size": 9.1}}}, {"quantity": "the energy to take off AlX₃(g), in eV", "methods_and_checks": ["r²SCAN+rVV10. Each value is one local removal from the lowest structure that a search found, with ligands from within 5 Å. What stays behind was only relaxed, so a value is an upper bound, and can jump by several eV between members with the atom that was within reach and how well its hole heals. All the methods share those structures, so their agreement doesn't make such a jump a trend in etching. None has been checked against a measurement. RPBE, rev-vdW-DF2 and HSE06 are single points on the r²SCAN+rVV10 structures and lattice, and of those only rev-vdW-DF2 has dispersion. The cell keeps the untreated lattice, so a modified layer can be strained. Energies have no zero-point, thermal or spin–orbit terms, and none is a barrier."], "members": [{"member": "F", "note": "Bonds cut: 3 Al–O and 3 Al–F. It had 3 of its 3 ligands already.", "r²SCAN+rVV10": 4.73, "RPBE": 2.34, "rev-vdW-DF2": 3.89, "HSE06": 3.67}, {"member": "Cl", "note": "Bonds cut: 2 Al–Cl. It had 3 of its 3 ligands already.", "r²SCAN+rVV10": 1.05, "RPBE": 0.07, "rev-vdW-DF2": 0.93, "HSE06": 0.51}], "agreement": {"margin": 0.03, "all methods": {"on_each_member's_sign": {"agree": 2, "disagree": 0}, "on_each_pair's_order": {"agree": 1, "disagree": 0}}, "RPBE against r²SCAN+rVV10": {"on_each_member's_sign": {"agree": 2, "disagree": 0}, "on_each_pair's_order": {"agree": 1, "disagree": 0}, "mean_difference": -1.69, "mean_absolute_difference_as_percent_of_the_mean_size": 58.3, "mean_absolute_difference_in_changes_between_members_as_percent_of_their_mean_size": 38.3}, "rev-vdW-DF2 against r²SCAN+rVV10": {"on_each_member's_sign": {"agree": 2, "disagree": 0}, "on_each_pair's_order": {"agree": 1, "disagree": 0}, "mean_difference": -0.48, "mean_absolute_difference_as_percent_of_the_mean_size": 16.6, "mean_absolute_difference_in_changes_between_members_as_percent_of_their_mean_size": 19.6}, "HSE06 against r²SCAN+rVV10": {"on_each_member's_sign": {"agree": 2, "disagree": 0}, "on_each_pair's_order": {"agree": 1, "disagree": 0}, "mean_difference": -0.8, "mean_absolute_difference_as_percent_of_the_mean_size": 27.7, "mean_absolute_difference_in_changes_between_members_as_percent_of_their_mean_size": 14.1}}}]}